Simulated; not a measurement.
{"formula": "Cu3GaAl2Se6", "space_group": "C2", "property": "elastic stiffness", "method": {"name": "r²SCAN, from the stresses under strains of about 1% with the atoms relaxed, at 0 K", "program": "dft", "known_error": "In our tests of r²SCAN on semiconductors and insulators without moments, the bulk modulus was typically 6% from the measured one (167 crystals), and the shear modulus 4%, mostly too high (57)."}, "notes": ["The constants are the independent ones, in Voigt's notation, with x along a and y in the plane of a and b.", "The first three moduli are a polycrystal's, as Hill's means of Reuss's and Voigt's bounds, and they give the sound speeds and the Debye temperature. The hydrostatic bulk modulus is a single crystal's, in the limit of zero pressure. The minimum conductivity is Cahill's estimate of what vibrations alone would carry in the same solid fully disordered, at high temperature, and isn't the crystal's.", "An elastically stable crystal can still have unstable vibrations.", "The remaining notes are on the crystal's structure and ground state.", "r²SCAN puts Cu's and Ag's filled d levels too high, so such a compound's gap is typically 0.6 to 1.1 eV too narrow, and can close."], "values": {"bulk_modulus_GPa": 71.2, "shear_modulus_GPa": 31.7, "young_modulus_GPa": 82.9, "poisson_ratio": 0.31, "elastically_stable": true, "elastic_constants_GPa": {"C11": 120, "C12": 58.7, "C13": 33.8, "C22": 98.6, "C23": 58.7, "C33": 120, "C44": 43.6, "C55": 20.4, "C66": 43.6, "C15": -0.1, "C25": 0.0, "C35": 0.1, "C46": 0.0}, "density_g_per_cm3": 5.03, "hydrostatic_bulk_modulus_GPa": 71.2, "bulk_modulus_bounds_GPa": [71.2, 71.2], "shear_modulus_bounds_GPa": [29.5, 34.0], "universal_anisotropy_index": 0.77, "bulk_over_shear_modulus": 2.24, "young_moduli_along_x_y_z_GPa": [85.1, 53.8, 85.0], "linear_compressibilities_along_x_y_z_per_TPa": [4.82, 4.4, 4.82], "longitudinal_sound_speed_km_per_s": 4.75, "transverse_sound_speed_km_per_s": 2.51, "mean_sound_speed_km_per_s": 2.81, "debye_temperature_K": 300, "minimum_lattice_thermal_conductivity_W_per_m_K": 0.7}, "structure": {"cell": {"a": 7.919, "b": 11.061, "c": 12.521, "beta": 108.43}, "sites": [["Cu", "2a", 0, 0, 0], ["Cu", "2b", 0, 0.2517, 0.5], ["Cu", "4c", 0.1665, 0.5008, 0.3336], ["Cu", "4c", 0.1666, 0.75, 0.8328], ["Ga", "4c", 0.1668, 0.2505, 0.8337], ["Al", "2a", 0, 0.5005, 0], ["Al", "2b", 0, 0.7507, 0.5], ["Al", "4c", 0.1669, 1.0006, 0.3334], ["Se", "4c", 0.0822, 0.6245, 0.1665], ["Se", "4c", 0.0814, 0.8758, 0.6656], ["Se", "4c", 0.0834, 0.3765, 0.6662], ["Se", "4c", 0.0845, 0.1244, 0.1669], ["Se", "4c", 0.25, 0.3762, 0.0013], ["Se", "4c", 0.2495, 0.626, 0.5011]], "relaxed_in": "r²SCAN", "starting_structure": "a guess, made by putting other elements into another crystal's structure, and relaxing or resizing it with learned potentials"}, "ground_state": {"method": "r²SCAN", "program": "dft", "energy_above_hull_meV_per_atom": 1, "magnetic_order": "none"}, "run_times": {"this_property": ["r²SCAN relaxation in a fixed cell for the elastic constants, 9 runs (24 atoms, 45 k-points): from 44 s to 2.7 min (both of those: 4 steps) on 16 vCPUs (Intel Xeon), summing to 16 min."]}}